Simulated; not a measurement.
{"formula": "Rb7ZrP4", "space_group": "Pmn2_1", "property": "Bader charges", "method": {"name": "r²SCAN+rVV10, with Bader's analysis of the density", "program": "our DFT code", "known_error": "In our tests on over 100 crystals, our DFT code's and VASP's mean charges of an element differed by 0.01 e in the median, and by about 0.3 e at most, in perchlorates, where our DFT code's match a calculation with all the electrons."}, "notes": ["A Bader charge is not an oxidation state: in a salt it's usually smaller, and in an alloy it also counts how the atoms share the space.", "Our own script averages the atoms' charges, and gives any maximum of the density on a bond between two like atoms of a non-metal or metalloid to those atoms.", "Electrons between the atoms, as in an electride, count as an atom's unless the density has a maximum there."], "caution": "The crystal's structure or ground state is in some doubt; see the notes after the results.", "values": {"mean_charges_e": {"Rb": 0.72, "Zr": 1.73, "P": -1.7}, "mean_basin_volumes_Å3": {"Rb": 30.1, "Zr": 16.8, "P": 46.4}}, "structure": {"cell": {"a": 10.304, "b": 9.471, "c": 8.468}, "sites": [["Rb", "2a", 0, 0.0394, 0], ["Rb", "2a", 0, 0.3467, 0.2023], ["Rb", "2a", 0, 0.9147, 0.4595], ["Rb", "4b", 0.2069, 0.5401, 0.4823], ["Rb", "4b", 0.2108, 0.1676, 0.6578], ["Zr", "2a", 0, 0.6811, 0.8608], ["P", "2a", 0, 0.4198, 0.7819], ["P", "2a", 0, 0.6876, 0.1593], ["P", "4b", 0.2049, 0.8125, 0.7656]], "relaxed_in": "r²SCAN+rVV10", "starting_structure": "a guess, made by putting other elements into another crystal's structure, and relaxing or resizing it with learned potentials"}, "ground_state": {"method": "r²SCAN+rVV10", "program": "our DFT code", "energy_above_hull_meV_per_atom": 0, "magnetic_order": "ferromagnetic", "kind_of_order_is_decided_in_this_method": false}, "notes_on_the_results": {"notes": ["The remaining notes are on the crystal's structure and ground state.", "The magnetic order is undecided, since the lowest states are too close to rank with confidence. DFT often gives a metal weak moments that the real one lacks, so this one's may not be real.", "The ground state's Fermi level lies about 0.2 eV below a gap of about 1.4 eV, with 2 holes between them for every 24 atoms."]}, "run_times": {"this_property": ["Our DFT code, r²SCAN+rVV10 single point with Bader charges (24 atoms, 108 k-points, spin-polarised): 7.0 min on 16 vCPUs (Intel Xeon)."]}}